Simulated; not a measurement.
{"formula": "BaGeOF4", "space_group": "Pbcm", "property": "Bader charges", "method": {"name": "r²SCAN, with Bader's analysis of the density", "program": "our DFT code", "known_error": "In our tests on over 100 crystals, our DFT code's and VASP's mean charges of an element differed by 0.01 e in the median, and by about 0.3 e at most, in perchlorates, where our DFT code's match a calculation with all the electrons."}, "notes": ["A Bader charge is not an oxidation state: in a salt it's usually smaller, and in an alloy it also counts how the atoms share the space.", "Our own script averages the atoms' charges, and gives any maximum of the density on a bond between two like atoms of a non-metal or metalloid to those atoms.", "The remaining notes are on the crystal's structure and ground state.", "The gap of a halide in r²SCAN is typically 25 to 35% too narrow, by our tests."], "structure": {"cell": {"a": 5.304, "b": 13.34, "c": 5.34}, "sites": [["Ba", "4d", 0.2362, 0.1008, 0.25], ["Ge", "4d", 0.1994, 0.8234, 0.25], ["O", "4c", 0.941, 0.25, 0], ["F", "4d", 0.0809, 0.4093, 0.25], ["F", "4d", 0.4902, 0.2689, 0.25], ["F", "8e", 0.321, 0.5837, 0.517]], "relaxed_in": "r²SCAN", "starting_structure": "a guess, made by putting other elements into another crystal's structure, and relaxing or resizing it with learned potentials"}, "values": {"mean_charges_e": {"Ba": 1.76, "Ge": 2.7, "O": -1.32, "F": -0.78}, "mean_basin_volumes_Å3": {"Ba": 23.0, "Ge": 5.7, "O": 12.9, "F": 13.2}}, "ground_state": {"method": "r²SCAN", "program": "our DFT code", "energy_above_hull_meV_per_atom": 0, "magnetic_order": "none"}, "run_times": {"this_property": ["Our DFT code, r²SCAN single point with Bader charges (28 atoms, 100 k-points): 13 s on 16 vCPUs (AMD EPYC)."]}}